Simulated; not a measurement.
{"series": "Paramagnetic defects on a site of O in bixbyite In₂O₃, at the charge +3", "what_changes": "what is there (a small v is a vacancy)", "about": "These values are gathered from the members' own records, and the series may have further members that aren't given here. A pair of members is compared in the methods that have both. The methods disagree on it if two put it in opposite orders, each by more than any stated margin, and it's otherwise too close to tell if one is within that margin. Signs are counted likewise. A percentage is null where the mean size is within the margin. Agreement between methods doesn't show that they're right.", "quantities": [{"quantity": "the principal hyperfine coupling of ¹¹⁵In, for the shell and along the axis where it's largest in HSE06, in MHz", "methods_and_checks": ["These are calculated by DFT in VASP, in HSE06, a dielectric-dependent PBE0, r²SCAN and PBEsol, all at HSE06's static structure, with no spin–orbit coupling. Even in the hybrids, a small isotropic part can be off by tens of per cent or more for that reason, as each record's tests on radicals show. Each cell has one k-point. For the same spin density a coupling goes as 1/S. Against measured couplings, HSE06's median error in size was 7% for nuclei other than transition-metal guests' own, which passed our check, and 39% for those, which missed it: d³ and d⁵ ions were too small, and the d⁷ and d⁸ ions of Co, Ni and Cu too large."], "members": [{"member": "C_O, S = 1/2", "note": "never the lowest charge", "HSE06": 1091.0, "DD-PBE0": 1088.0, "r²SCAN": 1096.0, "PBEsol": 925.0}, {"member": "N_O, S = 1", "HSE06": -42.6, "DD-PBE0": -42.1, "r²SCAN": -43.4, "PBEsol": -24.1}, {"member": "S_O, S = 1/2", "note": "never the lowest charge", "HSE06": -115.0, "DD-PBE0": -112.0, "r²SCAN": -101.0, "PBEsol": -39.5}], "agreement": {"margin": 1.0, "all methods": {"on_each_member's_sign": {"agree": 3, "disagree": 0}, "on_each_pair's_order": {"agree": 3, "disagree": 0}}, "DD-PBE0 against HSE06": {"on_each_member's_sign": {"agree": 3, "disagree": 0}, "on_each_pair's_order": {"agree": 3, "disagree": 0}, "mean_difference": 0.167, "mean_absolute_difference_as_percent_of_the_mean_size": 0.5, "mean_absolute_difference_in_changes_between_members_as_percent_of_their_mean_size": 0.5}, "r²SCAN against HSE06": {"on_each_member's_sign": {"agree": 3, "disagree": 0}, "on_each_pair's_order": {"agree": 3, "disagree": 0}, "mean_difference": 6.07, "mean_absolute_difference_as_percent_of_the_mean_size": 1.6, "mean_absolute_difference_in_changes_between_members_as_percent_of_their_mean_size": 1.2}, "PBEsol against HSE06": {"on_each_member's_sign": {"agree": 3, "disagree": 0}, "on_each_pair's_order": {"agree": 3, "disagree": 0}, "mean_difference": -24.0, "mean_absolute_difference_as_percent_of_the_mean_size": 20.8, "mean_absolute_difference_in_changes_between_members_as_percent_of_their_mean_size": 20.0}}}, {"quantity": "the principal hyperfine coupling of ¹⁷O, for the shell and along the axis where it's largest in HSE06, in MHz", "methods_and_checks": ["These are calculated by DFT in VASP, in HSE06, a dielectric-dependent PBE0, r²SCAN and PBEsol, all at HSE06's static structure, with no spin–orbit coupling. Even in the hybrids, a small isotropic part can be off by tens of per cent or more for that reason, as each record's tests on radicals show. Each cell has one k-point. For the same spin density a coupling goes as 1/S. Against measured couplings, HSE06's median error in size was 7% for nuclei other than transition-metal guests' own, which passed our check, and 39% for those, which missed it: d³ and d⁵ ions were too small, and the d⁷ and d⁸ ions of Co, Ni and Cu too large."], "members": [{"member": "C_O, S = 1/2", "note": "never the lowest charge", "HSE06": -58.4, "DD-PBE0": -57.6, "r²SCAN": -65.1, "PBEsol": -38.7}, {"member": "N_O, S = 1", "HSE06": -59.9, "DD-PBE0": -58.3, "PBEsol": -40.6}, {"member": "S_O, S = 1/2", "note": "never the lowest charge", "HSE06": -106.0, "DD-PBE0": -104.0, "r²SCAN": -99.4, "PBEsol": -74.1}]}]}